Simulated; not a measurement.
{"formula": "Ba9SrTi10O30", "space_group": "P4", "property": "the electronic and static permittivities, Born charges and optical vibrations at Γ", "method": {"name": "the dielectric response, starting from the crystal as relaxed in RPBE", "program": "our DFT code", "run_in": "RPBE", "as_run": ["Our DFT code calculated the response to a field and the vibrations at Γ by perturbation theory in RPBE, for the relaxed crystal."], "by_quantity": ["birefringence: RPBE, of the electrons alone, at long wavelengths; in size", "refractive index: RPBE, of the electrons alone, at long wavelengths"], "in_general": "Perturbation theory gives the electronic permittivity and, except in most magnets, the Born charges. Where it can't take the ground state's functional, another stands in. Harmonic vibrations give the ions' part. Against measurements, r²SCAN's electronic permittivity was typically 5% off (HSE06's 2%), at worst 31% high or 66% low, and the top frequency 3%. Across 120 crystals, r²SCAN's static permittivity was typically 4% off below 20, and 21% above. Our DFT code gives the electrons' response and force constants. A repeat uses VASP. Our own scripts take slopes where runs give only forces or Berry phases, impose symmetry and sum rules, find the modes, and apply Gonze and Lee's formulas.", "caveats": ["But for a few atoms, the crystal's cell is nearly 10 copies of a smaller one. The smaller cell's bands and phonon branches are folded into this one's zone, so a gap may be direct, or a state or mode lie at Γ, only by that folding.", "The real crystal has Ba and Sr at random. This is an ordered model of it, in a supercell of ten formula units."]}, "notes": ["Our DFT code calculated the response to a field and the vibrations at Γ by perturbation theory in RPBE, for the relaxed crystal.", "But for a few atoms, the crystal's cell is nearly 10 copies of a smaller one. The smaller cell's bands and phonon branches are folded into this one's zone, so a gap may be direct, or a state or mode lie at Γ, only by that folding."], "caution": "Some of these results are doubtful; see the notes after them.", "structure": {"cell": {"a": 8.882, "c": 8.931}, "sites": [["Ba", "1a", 0, 0, 0], ["Ba", "4d", 0.2002, 0.4008, -0.0043], ["Ba", "4d", 0.1991, 0.4, 0.4994], ["Sr", "1a", 0, 0, 0.4733], ["Ti", "1b", 0.5, 0.5, 0.2455], ["Ti", "1b", 0.5, 0.5, 0.7402], ["Ti", "4d", 0.1006, 0.6996, 0.2452], ["Ti", "4d", 0.0984, 0.7037, 0.7411], ["O", "1b", 0.5, 0.5, 0.0448], ["O", "1b", 0.5, 0.5, 0.54], ["O", "2c", 0, 0.5, 0.2803], ["O", "2c", 0, 0.5, 0.7695], ["O", "4d", 0.0991, 0.1981, 0.2784], ["O", "4d", 0.0995, 0.2004, 0.7808], ["O", "4d", 0.1001, 0.6983, 0.0448], ["O", "4d", 0.0973, 0.7108, 0.5411], ["O", "4d", 0.3001, 0.6008, 0.2786], ["O", "4d", 0.3, 0.6013, 0.773]], "relaxed_in": "RPBE", "starting_structure": "a guess, made by putting Sr on some of the Ba sites of a supercell of BaTiO3"}, "values": {"electronic_permittivity": 5.38, "static_permittivity": null, "refractive_index": 2.32, "birefringence": 0.235, "lowest_optical_vibration_at_Γ_in_cm⁻¹": -99, "highest_vibration_at_Γ_without_the_longitudinal_shift_in_cm⁻¹": 790, "highest_vibration_at_Γ_with_the_longitudinal_shift_in_cm⁻¹": 790}, "notes_on_the_results": {"notes": ["Electronic permittivity ε∞, with the ions held: 5.74 in the plane of a and b and 4.67 along c, with a mean of 5.38. Well below the gap and above the vibrations, the mean gives a refractive index of 2.320, and the birefringence is 0.235, with the lower index for a field along c.", "Born charges in e, as means over directions, with their range over an element's sites: Ba +2.78 to +2.80, Sr +2.61, Ti +5.67 to +5.78, O −3.08 to −2.33.", "The static permittivity is too unsure to count as a result. A vibration at Γ is imaginary, at 99i cm⁻¹, so in RPBE the crystal would distort, unless zero-point motion or heat holds it. The ions' response holds only at a minimum. From the electrons and the real vibrations alone, the static permittivity would be 12.0 in the plane of a and b and 19.3 along c, with a mean of 14.4.", "Optical vibrations at Γ, without the longitudinal shift, run from 99i to 790 cm⁻¹, and number 147. Other imaginary ones lie at 86i cm⁻¹. The lowest one's kinetic energy is 49% Ti and 44% O, and the highest one's 74% O and 26% Ti. With the field that a long polar wave brings, the highest frequency in any direction is 790 cm⁻¹.", "By site, the lowest vibration's kinetic energy is 34% Ti4, 18% O10 and 13% O6."], "on_the_method": {"caveats": ["The static permittivity is too unsure to count as a result. A vibration at Γ is imaginary, at 99i cm⁻¹, so in RPBE the crystal would distort, unless zero-point motion or heat holds it.", "Other imaginary ones lie at 86i cm⁻¹."]}}, "run_times": {"this_calculation": ["Our DFT code, RPBE DFPT Γ-point phonons, permittivity and Born charges with their ground state (50 atoms, 3×3×3 k-mesh, 4×4×4 k-mesh for the field's response in a reduced basis): 74 min on 16 vCPUs (AMD EPYC)."]}}